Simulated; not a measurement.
{"series": "Wet etching by H₃O⁺ (hydrolysis), with 4 further water molecules: Si–CH₃, with OH or F on the centre", "what_changes": "the number of F groups on the centre", "about": "These values are gathered from the members' own records, and the series may have further members that aren't given here. A pair of members is compared in the methods that have both. The methods disagree on it if two put it in opposite orders, each by more than any stated margin, and it's otherwise too close to tell if one is within that margin. Signs are counted likewise. A percentage is null where the mean size is within the margin. Agreement between methods doesn't show that they're right.", "quantities": [{"quantity": "the free-energy barrier at 25 °C, in kJ/mol, as the largest rise from the separate reactants, their complex or an intermediate", "methods_and_checks": ["Each cluster is a free molecule, whose name gives the bond that breaks after a dash, or as atoms 1 and 2 of its SMILES, and one step's rate isn't a film's etch rate. The functionals' values are def2-TZVPD single points by PySCF 2.15.1, in SMD water unless another continuum is named, on B3LYP-D4's structures, which a learned potential proposed, and with B3LYP-D4's vibrations. Any CCSD(T) is Psi4 1.11's DLPNO, with MP2's correction to the basis limit and ωB97M-V's solvation. The separate reactants are the cluster alone, and the etchant with its waters, each at 1 mol/L but for water, which is pure. Every method's barrier is along the path whose top is the lowest found by ωB97M-V, though it may start from a minimum beside that path, and every method's highest free energy is on that same path, which needn't be the lowest by the other methods. These calculations missed their check against measurements. ωB97M-V's barriers are 13 kJ/mol (17%) off on average for molecules in water, and order 49 of 53 clearly different pairs rightly, but its differences are about as far off as the measured ones are large. Against films' etch rates it's 27 kJ/mol (30%) off for Si, Ge and their compounds, and 44 (54%) too low for metals' oxides. It orders only 24 of 35 clear pairs of films rightly, and wrongly makes nitride faster than silica in dilute HF, and Ge slower than Si in H₂O₂.", "H₃O⁺ has to stay beside the bond, and one of its own few waters attacks, so its barrier is probably higher than in a bath. ", "Water's own path also runs in such a bath, so a barrier above water's doesn't mean that this etchant slows the step."], "members": [{"member": "Si(OH)₃–CH₃", "note": "Dissociative. Its record lists a doubt.", "ωB97M-V": 167.6, "PBE0-D3(BJ)": 159.9, "r²SCAN-D4": 151.4, "LC-ωPBE-D3(BJ)": 169.0, "CCSD(T)": 175.5, "ωB97M-V in C-PCM": 165.4}, {"member": "SiF₃–CH₃", "note": "Associative.", "ωB97M-V": 170.6, "PBE0-D3(BJ)": 164.9, "r²SCAN-D4": 151.5, "LC-ωPBE-D3(BJ)": 168.0, "CCSD(T)": 183.4, "ωB97M-V in C-PCM": 183.5}], "agreement": {"margin": 4.0, "all methods": {"on_each_member's_sign": {"agree": 2, "disagree": 0}, "on_each_pair's_order": {"agree": 0, "disagree": 0, "too_close_to_tell": 1}}, "PBE0-D3(BJ) against ωB97M-V": {"on_each_member's_sign": {"agree": 2, "disagree": 0}, "on_each_pair's_order": {"agree": 0, "disagree": 0, "too_close_to_tell": 1}, "mean_difference": -6.7, "mean_absolute_difference_as_percent_of_the_mean_size": 4.0, "mean_absolute_difference_in_changes_between_members_as_percent_of_their_mean_size": null}, "r²SCAN-D4 against ωB97M-V": {"on_each_member's_sign": {"agree": 2, "disagree": 0}, "on_each_pair's_order": {"agree": 0, "disagree": 0, "too_close_to_tell": 1}, "mean_difference": -17.6, "mean_absolute_difference_as_percent_of_the_mean_size": 10.4, "mean_absolute_difference_in_changes_between_members_as_percent_of_their_mean_size": null}, "LC-ωPBE-D3(BJ) against ωB97M-V": {"on_each_member's_sign": {"agree": 2, "disagree": 0}, "on_each_pair's_order": {"agree": 0, "disagree": 0, "too_close_to_tell": 1}, "mean_difference": -0.6, "mean_absolute_difference_as_percent_of_the_mean_size": 1.2, "mean_absolute_difference_in_changes_between_members_as_percent_of_their_mean_size": null}, "CCSD(T) against ωB97M-V": {"on_each_member's_sign": {"agree": 2, "disagree": 0}, "on_each_pair's_order": {"agree": 0, "disagree": 0, "too_close_to_tell": 1}, "mean_difference": 10.4, "mean_absolute_difference_as_percent_of_the_mean_size": 6.1, "mean_absolute_difference_in_changes_between_members_as_percent_of_their_mean_size": null}, "ωB97M-V in C-PCM against ωB97M-V": {"on_each_member's_sign": {"agree": 2, "disagree": 0}, "on_each_pair's_order": {"agree": 0, "disagree": 0, "too_close_to_tell": 1}, "mean_difference": 5.35, "mean_absolute_difference_as_percent_of_the_mean_size": 4.5, "mean_absolute_difference_in_changes_between_members_as_percent_of_their_mean_size": null}}}, {"quantity": "the path's highest free energy above the separate reactants at 25 °C, in kJ/mol", "methods_and_checks": ["Each cluster is a free molecule, whose name gives the bond that breaks after a dash, or as atoms 1 and 2 of its SMILES, and one step's rate isn't a film's etch rate. The functionals' values are def2-TZVPD single points by PySCF 2.15.1, in SMD water unless another continuum is named, on B3LYP-D4's structures, which a learned potential proposed, and with B3LYP-D4's vibrations. Any CCSD(T) is Psi4 1.11's DLPNO, with MP2's correction to the basis limit and ωB97M-V's solvation. The separate reactants are the cluster alone, and the etchant with its waters, each at 1 mol/L but for water, which is pure. Every method's barrier is along the path whose top is the lowest found by ωB97M-V, though it may start from a minimum beside that path, and every method's highest free energy is on that same path, which needn't be the lowest by the other methods. These calculations missed their check against measurements. ωB97M-V's barriers are 13 kJ/mol (17%) off on average for molecules in water, and order 49 of 53 clearly different pairs rightly, but its differences are about as far off as the measured ones are large. Against films' etch rates it's 27 kJ/mol (30%) off for Si, Ge and their compounds, and 44 (54%) too low for metals' oxides. It orders only 24 of 35 clear pairs of films rightly, and wrongly makes nitride faster than silica in dilute HF, and Ge slower than Si in H₂O₂.", "H₃O⁺ has to stay beside the bond, and one of its own few waters attacks, so its barrier is probably higher than in a bath. ", "Water's own path also runs in such a bath, so a barrier above water's doesn't mean that this etchant slows the step."], "members": [{"member": "Si(OH)₃–CH₃", "ωB97M-V": 167.6, "PBE0-D3(BJ)": 159.9, "r²SCAN-D4": 151.4, "LC-ωPBE-D3(BJ)": 169.0, "CCSD(T)": 175.5, "ωB97M-V in C-PCM": 165.4}, {"member": "SiF₃–CH₃", "ωB97M-V": 170.6, "PBE0-D3(BJ)": 164.9, "r²SCAN-D4": 151.5, "LC-ωPBE-D3(BJ)": 168.0, "CCSD(T)": 183.4, "ωB97M-V in C-PCM": 183.5}], "agreement": {"margin": 4.0, "all methods": {"on_each_member's_sign": {"agree": 2, "disagree": 0}, "on_each_pair's_order": {"agree": 0, "disagree": 0, "too_close_to_tell": 1}}, "PBE0-D3(BJ) against ωB97M-V": {"on_each_member's_sign": {"agree": 2, "disagree": 0}, "on_each_pair's_order": {"agree": 0, "disagree": 0, "too_close_to_tell": 1}, "mean_difference": -6.7, "mean_absolute_difference_as_percent_of_the_mean_size": 4.0, "mean_absolute_difference_in_changes_between_members_as_percent_of_their_mean_size": null}, "r²SCAN-D4 against ωB97M-V": {"on_each_member's_sign": {"agree": 2, "disagree": 0}, "on_each_pair's_order": {"agree": 0, "disagree": 0, "too_close_to_tell": 1}, "mean_difference": -17.6, "mean_absolute_difference_as_percent_of_the_mean_size": 10.4, "mean_absolute_difference_in_changes_between_members_as_percent_of_their_mean_size": null}, "LC-ωPBE-D3(BJ) against ωB97M-V": {"on_each_member's_sign": {"agree": 2, "disagree": 0}, "on_each_pair's_order": {"agree": 0, "disagree": 0, "too_close_to_tell": 1}, "mean_difference": -0.6, "mean_absolute_difference_as_percent_of_the_mean_size": 1.2, "mean_absolute_difference_in_changes_between_members_as_percent_of_their_mean_size": null}, "CCSD(T) against ωB97M-V": {"on_each_member's_sign": {"agree": 2, "disagree": 0}, "on_each_pair's_order": {"agree": 0, "disagree": 0, "too_close_to_tell": 1}, "mean_difference": 10.4, "mean_absolute_difference_as_percent_of_the_mean_size": 6.1, "mean_absolute_difference_in_changes_between_members_as_percent_of_their_mean_size": null}, "ωB97M-V in C-PCM against ωB97M-V": {"on_each_member's_sign": {"agree": 2, "disagree": 0}, "on_each_pair's_order": {"agree": 0, "disagree": 0, "too_close_to_tell": 1}, "mean_difference": 5.35, "mean_absolute_difference_as_percent_of_the_mean_size": 4.5, "mean_absolute_difference_in_changes_between_members_as_percent_of_their_mean_size": null}}}]}